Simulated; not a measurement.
{"material": "Pnma CaZrO₃(010) on Fm-3m SrO(100)", "family": "junctions of semiconductors and insulators", "design": {"substrate": "SrO", "film": "CaZrO3", "fit": 1}, "method": "One abrupt interface between two stoichiometric slabs in vacuum, at 0 K, with the film strained to the substrate. Indices are on the axes of each space group's standard setting. Each crystal was relaxed beforehand in r²SCAN+rVV10 in VASP. The learned potential PET-MAD ranked its faces and endings, and with D3 chose the arrangement, and but for magnetic metals and some other magnets set the film's thinning and inner displacements and each slab's far face, which DFT holds as they are. r²SCAN+rVV10 in our DFT code (PAW, 480 eV, dipole correction) relaxed up to 6 Å on each side of the interface, and the same atoms of each slab alone, for up to three pairs of endings. The values are those of the pair with the highest work of separation less the cost of its two cuts, which is the potential's less what the bare slabs gain in DFT. Band edges are those of the unstrained bulk crystals in HSE06, plus any spin–orbit shift from r²SCAN in VASP, lined up by the atoms' potentials in each slab's middle, and followed to the interface along any field there.", "check_against_measurements": {"summary": "The valence offsets were compared with published measurements on 103 pairs, whatever face was measured, and the conduction offsets on 40, many of them derived from measured gaps. They were 0.91 and 0.93 eV off (root mean square). Half of the valence offsets were within 0.38 eV, but 19 missed by over 1 eV, and the worst by 3.9 eV. Sorted afterwards, those with a face that is said to be made neutral by a partly filled plane, or with a warning of a field, did no better than predicting no change, and those with a gap of over 6 eV were about 1.2 eV off. The work and the dipole are unchecked. About a fifth of the library was added after this comparison: most of its magnets, ordered alloys and semimetals, every crystal of over 24 atoms, and those with Pr, Nd or a noble gas.", "properties": {"valence offset": {"bar": "missed, with a mean error in a change of 0.92 eV, against a bar of 0.35 and 1.76 for predicting no change", "least_change_taken_as_resolved": "0.95 eV"}, "conduction offset": {"bar": "missed, with a mean error in a change of 0.70 eV, against a bar of 0.35 and 1.42 for predicting no change", "least_change_taken_as_resolved": "0.95 eV"}}}, "known_limit": "Our DFT code often warns that a k-mesh, which is shifted off Γ, lacks the crystal's symmetry. For 107 bulk crystals with that warning, the HSE06 gaps were within 0.1 eV of VASP's. Its effect on the slabs is untested.", "warnings": ["Nothing tests how far the two crystals would react in time, or whether this interface could be grown. Other faces, endings or oxygen contents can give very different values."], "substrate": {"formula": "SrO", "space_group": "Fm-3m", "lattice_lengths_A": [5.149, 5.149, 5.149], "face": "(100)", "cells_in_the_ending": 1, "outer_planes_before_relaxing": "SrO, SrO at 2.6 Å", "on_the_relaxed_bare_face": "each element's outermost atom lies at a depth of 0.0 Å for Sr and 0.1 Å for O", "hse06_gap_eV": 4.77, "r2scan_rvv10_gap_without_spin_orbit_coupling_eV": 3.75, "spin_orbit_coupling_included": true, "bare_ionisation_energy_eV": 4.81, "bare_electron_affinity_eV": 0.04}, "film": {"formula": "CaZrO3", "space_group": "Pnma", "lattice_lengths_A": [5.766, 7.999, 5.572], "face": "(010)", "cells_in_the_ending": 1, "outer_planes_before_relaxing": "O₂, Zr₂ at 0.5 Å, O₂ at 0.9 Å, Ca₂O₂ at 2.5 Å", "on_the_relaxed_bare_face": "each element's outermost atom lies at a depth of 0.0 Å for O, 0.4 Å for Zr and 2.2 Å for Ca", "note": "The lattice lengths are the unstrained crystal's, and the bare levels the strained film's.", "hse06_gap_eV": 5.63, "r2scan_rvv10_gap_without_spin_orbit_coupling_eV": 4.57, "spin_orbit_coupling_included": true, "bare_ionisation_energy_eV": 7.01, "bare_electron_affinity_eV": 1.38}, "fit": "2 cells of CaZrO₃(010) on 5 of SrO(100), with [10-1] along [01-3], in 66.3 Å² and 170 atoms; the film is strained by +3.3% and −0.2% in the plane and −0.8% along its normal", "values": {"valence_offset_eV": -0.04, "conduction_offset_eV": 0.82, "work_of_separation_J_per_m2": 1.03, "shortest_distance_across_A": 2.23, "interface_dipole_eV": 2.17, "alignment": "between types I and II, as the two valence edges are nearly level"}, "standard_errors": {}, "definitions": {"valence_offset_eV": "The film's valence edge less the substrate's.", "conduction_offset_eV": "The film's conduction edge less the substrate's.", "work_of_separation_J_per_m2": "The energy to part the interface into two relaxed slabs, with the film still strained.", "shortest_distance_across_A": "The shortest distance between an atom of the substrate and one of the film.", "interface_dipole_eV": "How far joining raises the film's levels against the substrate's, from where a common vacuum level puts them."}, "search": ["the learned potential PET-MAD, with D3's dispersion, relaxed 32 placings of 2 pairs of endings, and has a work of separation of 1.10 J/m² for this one", "SrO ends, before relaxing and in one cell of its face, in SrO, SrO at 2.6 Å", "CaZrO₃ ends, before relaxing and in one cell of its face, in O₂, Zr₂ at 0.5 Å, O₂ at 0.9 Å, Ca₂O₂ at 2.5 Å"], "other_endings": ["in the same DFT with CaZrO₃ ending in Ca₂O₂, O₂ at 1.5 Å, Zr₂ at 2.0 Å, O₂ at 2.5 Å, which ranks 0.21 J/m² behind: valence offset −0.49 eV, conduction offset +0.37 eV, dipole +0.75 eV and work of separation 0.82 J/m², with a bare ionisation energy of 6.05 eV for CaZrO₃ and Ca–O nearest across (its joined cell's furthest atom, of Ca, moved 0.74 Å)"], "bonding": "shortest distance across 2.23 Å (Zr–O, the film's atom first); contacts within 1.17 times their covalent radii and 0.7 Å of both atoms' shortest: Zr–O 6.0 per nm² at 2.23–2.56 Å, O–Sr 9.1 per nm² at 2.44–2.71 Å, Zr–Sr 1.5 per nm² at 3.20 Å", "structure": {"cell_A": [[3.641, 7.282, 0.0], [-7.282, 3.641, 0.0], [0.0, 0.0, 50.4]], "symbols": "Sr O Sr O Sr O Sr O Sr O Sr O Sr O Sr O Sr O Sr O Sr O Sr O Sr O Sr O Sr O Sr O Sr O Sr O Sr O Sr O Sr O Sr O Sr O Sr O Sr O Sr O Sr O Sr O Sr O Sr O Sr O Sr O Sr O Sr O Sr O Ca Ca O O O O Zr Zr O O Ca Ca O O O O Zr Zr O O Ca Ca O O O O Zr Zr O O Ca Ca O O O O Zr Zr O O Ca Ca O O O O Zr Zr O O Ca Ca O O O O Zr Zr O O Ca Ca O O O O Zr Zr O O Ca Ca O O O O Zr Zr O O Ca Ca O O O O Zr Zr O O Ca Ca O O O O Zr Zr O O", "substrate_atoms": 70, "positions_from_the_learned_potential_A": [[-3.64, 3.64, 7.34], [-1.82, 5.46, 7.41], [-1.82, 5.46, 9.89], [-3.64, 3.64, 9.89], [-3.64, 3.64, 12.47], [-1.82, 5.46, 12.47], [-1.82, 5.46, 15.04], [-3.64, 3.64, 15.04], [-3.64, 3.64, 17.62], [-1.82, 5.46, 17.62], [-1.83, 5.53, 20.19], [-3.52, 3.65, 20.2], [-3.49, 3.92, 22.77], [-2.23, 5.9, 23.17], [-3.64, 7.28, 7.34], [-1.82, 9.1, 7.41], [-1.82, 9.1, 9.89], [-3.64, 7.28, 9.89], [-3.64, 7.28, 12.47], [-1.82, 9.1, 12.47], [-1.82, 9.1, 15.04], [-3.64, 7.28, 15.04], [-3.64, 7.28, 17.62], [-1.82, 9.1, 17.62], [-1.74, 9.1, 20.23], [-3.65, 7.38, 20.21], [-3.99, 7.48, 22.79], [-1.41, 9.42, 22.91], [3.64, 7.28, 7.34], [-5.46, 5.46, 7.41], [-5.46, 5.46, 9.89], [-0.0, 0.0, 9.89], [0.0, 0.0, 12.47], [-5.46, 5.46, 12.47], [-5.46, 5.46, 15.04], [0.0, 0.0, 15.04], [0.0, 0.0, 17.62], [-5.46, 5.46, 17.62], [-5.42, 5.45, 20.07], [-3.65, 10.84, 20.19], [-6.95, 3.55, 22.7], [-5.44, 5.41, 22.38], [-0.0, 3.64, 7.34], [1.82, 5.46, 7.41], [1.82, 5.46, 9.89], [-0.0, 3.64, 9.89], [-0.0, 3.64, 12.47], [1.82, 5.46, 12.47], [1.82, 5.46, 15.04], [-0.0, 3.64, 15.04], [-0.0, 3.64, 17.62], [1.82, 5.46, 17.62], [1.75, 5.47, 20.17], [-0.07, 3.65, 20.18], [-0.06, 3.22, 22.66], [1.24, 5.17, 23.16], [-0.0, 7.28, 7.34], [-1.82, 1.82, 7.41], [-1.82, 1.82, 9.89], [-0.0, 7.28, 9.89], [-0.0, 7.28, 12.47], [-1.82, 1.82, 12.47], [-1.82, 1.82, 15.04], [-0.0, 7.28, 15.04], [-0.0, 7.28, 17.62], [-1.82, 1.82, 17.62], [-1.84, 1.73, 20.2], [-0.01, 7.27, 20.2], [-0.11, 7.28, 23.16], [-1.56, 1.32, 23.0], [-1.59, 3.54, 42.85], [0.11, 7.55, 42.85], [0.66, 3.9, 43.06], [-3.34, 6.78, 43.06], [-0.84, 5.86, 41.55], [2.11, 6.13, 41.54], [-2.83, 6.33, 41.15], [0.79, 4.56, 41.15], [-4.93, 6.82, 40.73], [-0.59, 2.92, 40.74], [-4.01, 8.97, 39.11], [-5.85, 5.39, 39.1], [0.82, 5.2, 39.12], [-2.43, 5.85, 39.12], [-0.48, 2.89, 37.6], [-4.85, 6.91, 37.59], [0.79, 4.53, 37.15], [-2.85, 6.36, 37.15], [2.05, 6.18, 36.71], [-0.86, 5.8, 36.72], [-1.72, 3.77, 35.17], [0.14, 7.3, 35.17], [0.74, 3.88, 35.17], [-3.27, 6.88, 35.17], [-0.86, 5.8, 33.62], [2.04, 6.18, 33.63], [-2.85, 6.36, 33.18], [0.78, 4.53, 33.18], [-4.85, 6.91, 32.75], [-0.48, 2.89, 32.74], [-3.99, 8.94, 31.2], [-5.85, 5.41, 31.2], [0.83, 5.2, 31.2], [-2.44, 5.84, 31.2], [-0.45, 2.9, 29.68], [-4.8, 6.96, 29.75], [0.8, 4.53, 29.25], [-2.89, 6.29, 29.24], [2.1, 6.19, 28.81], [-0.84, 5.78, 28.8], [-1.62, 3.82, 27.23], [0.13, 7.33, 27.28], [0.92, 3.95, 27.27], [-3.31, 6.6, 27.25], [-0.86, 5.73, 25.81], [1.92, 6.35, 25.82], [-2.76, 6.17, 25.29], [0.98, 4.65, 25.3], [-4.88, 6.88, 25.02], [-0.55, 3.08, 25.05], [-3.41, 9.0, 42.85], [-5.35, 5.73, 42.85], [-1.16, 9.36, 43.06], [-1.52, 1.32, 43.06], [-6.3, 4.04, 41.55], [-3.36, 4.31, 41.54], [-1.01, 0.87, 41.15], [-4.67, 2.74, 41.15], [0.53, 8.64, 40.73], [-2.42, 8.38, 40.74], [-2.18, 3.51, 39.11], [-0.39, 7.21, 39.1], [-4.64, 3.38, 39.12], [-0.61, 0.38, 39.12], [-2.3, 8.35, 37.6], [0.61, 8.73, 37.59], [-4.68, 2.71, 37.15], [-1.03, 0.89, 37.15], [-3.42, 4.36, 36.71], [-6.32, 3.98, 36.72], [-3.54, 9.23, 35.17], [-5.32, 5.48, 35.17], [-1.08, 9.34, 35.17], [-1.45, 1.42, 35.17], [-6.32, 3.98, 33.62], [-3.42, 4.36, 33.63], [-1.03, 0.9, 33.18], [-4.68, 2.71, 33.18], [0.61, 8.73, 32.75], [-2.3, 8.35, 32.74], [-2.17, 3.48, 31.2], [-0.39, 7.23, 31.2], [-4.63, 3.38, 31.2], [-0.62, 0.38, 31.2], [-2.3, 8.32, 29.63], [0.59, 8.69, 29.58], [-4.71, 2.74, 29.21], [-1.01, 0.89, 29.21], [-3.31, 4.24, 28.84], [-6.27, 4.11, 28.8], [-3.71, 8.96, 27.21], [-5.47, 5.44, 26.89], [-1.33, 9.4, 27.22], [-1.38, 1.51, 27.24], [-6.56, 3.9, 25.22], [-3.65, 4.25, 25.4], [-1.21, 1.15, 25.24], [-4.93, 2.48, 25.24], [0.36, 8.57, 25.18], [-2.59, 8.21, 25.03]], "relaxed_positions_A": [[-3.64, 3.64, 7.34], [-1.82, 5.46, 7.41], [-1.82, 5.46, 9.89], [-3.64, 3.64, 9.89], [-3.64, 3.64, 12.47], [-1.82, 5.46, 12.47], [-1.82, 5.46, 15.04], [-3.64, 3.64, 15.04], [-3.64, 3.64, 17.62], [-1.82, 5.46, 17.62], [-1.83, 5.52, 20.22], [-3.52, 3.65, 20.18], [-3.51, 3.88, 22.78], [-2.23, 5.86, 23.13], [-3.64, 7.28, 7.34], [-1.82, 9.1, 7.41], [-1.82, 9.1, 9.89], [-3.64, 7.28, 9.89], [-3.64, 7.28, 12.47], [-1.82, 9.1, 12.47], [-1.82, 9.1, 15.04], [-3.64, 7.28, 15.04], [-3.64, 7.28, 17.62], [-1.82, 9.1, 17.62], [-1.75, 9.1, 20.23], [-3.66, 7.36, 20.19], [-3.96, 7.48, 22.78], [-1.45, 9.39, 22.77], [3.64, 7.28, 7.34], [-5.46, 5.46, 7.41], [-5.46, 5.46, 9.89], [-0.0, 0.0, 9.89], [0.0, 0.0, 12.47], [-5.46, 5.46, 12.47], [-5.46, 5.46, 15.04], [0.0, 0.0, 15.04], [0.0, 0.0, 17.62], [-5.46, 5.46, 17.62], [-5.42, 5.44, 20.08], [-3.66, 10.84, 20.17], [-6.98, 3.54, 22.72], [-5.44, 5.39, 22.38], [-0.0, 3.64, 7.34], [1.82, 5.46, 7.41], [1.82, 5.46, 9.89], [-0.0, 3.64, 9.89], [0.0, 3.64, 12.47], [1.82, 5.46, 12.47], [1.82, 5.46, 15.04], [0.0, 3.64, 15.04], [0.0, 3.64, 17.62], [1.82, 5.46, 17.62], [1.74, 5.47, 20.19], [-0.07, 3.64, 20.17], [-0.04, 3.23, 22.66], [1.27, 5.18, 23.13], [-0.0, 7.28, 7.34], [-1.82, 1.82, 7.41], [-1.82, 1.82, 9.89], [-0.0, 7.28, 9.89], [0.0, 7.28, 12.47], [-1.82, 1.82, 12.47], [-1.82, 1.82, 15.04], [0.0, 7.28, 15.04], [0.0, 7.28, 17.62], [-1.82, 1.82, 17.62], [-1.84, 1.73, 20.22], [-0.01, 7.26, 20.16], [-0.13, 7.29, 23.18], [-1.57, 1.36, 22.98], [-1.59, 3.55, 42.86], [0.11, 7.57, 42.86], [0.66, 3.92, 43.07], [-3.34, 6.8, 43.07], [-0.84, 5.88, 41.55], [2.11, 6.15, 41.55], [-2.83, 6.35, 41.16], [0.79, 4.58, 41.16], [-4.93, 6.84, 40.74], [-0.59, 2.94, 40.74], [-4.0, 8.99, 39.11], [-5.85, 5.41, 39.11], [0.82, 5.21, 39.13], [-2.43, 5.86, 39.13], [-0.47, 2.91, 37.6], [-4.85, 6.93, 37.59], [0.79, 4.55, 37.16], [-2.85, 6.37, 37.16], [2.05, 6.2, 36.71], [-0.85, 5.82, 36.72], [-1.72, 3.79, 35.17], [0.15, 7.32, 35.17], [0.75, 3.89, 35.17], [-3.27, 6.89, 35.17], [-0.86, 5.82, 33.63], [2.04, 6.2, 33.63], [-2.85, 6.37, 33.19], [0.79, 4.55, 33.19], [-4.85, 6.93, 32.75], [-0.47, 2.91, 32.75], [-3.99, 8.96, 31.2], [-5.85, 5.42, 31.21], [0.83, 5.21, 31.21], [-2.43, 5.85, 31.21], [-0.45, 2.92, 29.68], [-4.8, 6.98, 29.74], [0.8, 4.55, 29.26], [-2.88, 6.3, 29.24], [2.09, 6.22, 28.81], [-0.84, 5.79, 28.8], [-1.59, 3.85, 27.24], [0.15, 7.33, 27.29], [0.97, 4.0, 27.26], [-3.27, 6.61, 27.24], [-0.84, 5.76, 25.78], [1.93, 6.38, 25.8], [-2.76, 6.17, 25.29], [0.99, 4.67, 25.28], [-4.85, 6.9, 25.0], [-0.52, 3.09, 25.06], [-3.41, 9.01, 42.86], [-5.35, 5.75, 42.86], [-1.16, 9.38, 43.07], [-1.51, 1.34, 43.07], [-6.3, 4.06, 41.55], [-3.35, 4.33, 41.55], [-1.01, 0.89, 41.16], [-4.67, 2.76, 41.16], [0.54, 8.66, 40.74], [-2.41, 8.4, 40.74], [-2.18, 3.53, 39.11], [-0.39, 7.23, 39.11], [-4.64, 3.39, 39.13], [-0.61, 0.4, 39.13], [-2.29, 8.37, 37.6], [0.61, 8.75, 37.59], [-4.67, 2.73, 37.16], [-1.03, 0.91, 37.16], [-3.41, 4.38, 36.71], [-6.32, 4.0, 36.72], [-3.54, 9.25, 35.17], [-5.31, 5.5, 35.17], [-1.07, 9.35, 35.17], [-1.45, 1.43, 35.17], [-6.32, 4.0, 33.63], [-3.42, 4.38, 33.63], [-1.03, 0.91, 33.19], [-4.67, 2.73, 33.19], [0.61, 8.75, 32.75], [-2.29, 8.37, 32.75], [-2.17, 3.5, 31.2], [-0.39, 7.24, 31.21], [-4.63, 3.39, 31.21], [-0.61, 0.39, 31.21], [-2.3, 8.34, 29.64], [0.59, 8.71, 29.58], [-4.71, 2.76, 29.23], [-1.0, 0.91, 29.22], [-3.31, 4.26, 28.84], [-6.27, 4.12, 28.8], [-3.73, 8.95, 27.24], [-5.45, 5.48, 26.9], [-1.34, 9.39, 27.23], [-1.37, 1.54, 27.24], [-6.55, 3.92, 25.22], [-3.64, 4.26, 25.41], [-1.21, 1.18, 25.25], [-4.94, 2.49, 25.3], [0.37, 8.62, 25.16], [-2.54, 8.2, 24.97]], "largest_force_eV_per_A": 0.038}, "run_times": ["structure search with the learned potential PET-MAD and D3 (170 atoms): 414 s on 16 vCPUs (AMD EPYC).", "r²SCAN+rVV10 potentials and edges of a bulk crystal in our DFT code, 2 runs (2 to 20 atoms): 6 s each on 16 vCPUs (AMD EPYC, Intel Xeon).", "HSE06 band edges of a bulk crystal in our DFT code (2 atoms): 6 s on 16 vCPUs (Intel Xeon).", "HSE06 band edges of a bulk crystal in our DFT code (20 atoms): 22 s on 60 vCPUs (AMD EPYC).", "r²SCAN+rVV10 relaxation of a slab in our DFT code, 5 runs (70 to 170 atoms): 30 to 414 s each on 16 vCPUs (AMD EPYC, Intel Xeon).", "r²SCAN+rVV10 single point of a slab in our DFT code, 5 runs (70 to 170 atoms): 36 to 307 s each on 16 vCPUs (AMD EPYC, Intel Xeon)."]}